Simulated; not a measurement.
{"material": "F-43m BeS(111)B on R-3m RbHoS₂(0001)", "family": "junctions of semiconductors and insulators", "design": {"substrate": "RbHoS2", "film": "BeS", "fit": 1}, "method": "One abrupt interface between two stoichiometric slabs in vacuum, at 0 K, with the film strained to the substrate. Indices are on the axes of each space group's standard setting. Each crystal was relaxed beforehand in r²SCAN+rVV10 in VASP. The learned potential PET-MAD ranked its faces and endings, and with D3 chose the arrangement, and but for magnetic metals and some other magnets set the film's thinning and inner displacements and each slab's far face, which DFT holds as they are. r²SCAN+rVV10 in our DFT code (PAW, 480 eV, dipole correction) relaxed up to 6 Å on each side of the interface, and the same atoms of each slab alone, for up to three pairs of endings. The values are those of the pair with the highest work of separation less the cost of its two cuts, which is the potential's less what the bare slabs gain in DFT. Band edges are those of the unstrained bulk crystals in HSE06, plus any spin–orbit shift from r²SCAN in VASP, lined up by the atoms' potentials in each slab's middle, and followed to the interface along any field there.", "check_against_measurements": {"summary": "The valence offsets were compared with published measurements on 103 pairs, whatever face was measured, and the conduction offsets on 40, many of them derived from measured gaps. They were 0.91 and 0.93 eV off (root mean square). Half of the valence offsets were within 0.38 eV, but 19 missed by over 1 eV, and the worst by 3.9 eV. Sorted afterwards, those with a face that is said to be made neutral by a partly filled plane, or with a warning of a field, did no better than predicting no change, and those with a gap of over 6 eV were about 1.2 eV off. The work and the dipole are unchecked. About a fifth of the library was added after this comparison: most of its magnets, ordered alloys and semimetals, every crystal of over 24 atoms, and those with Pr, Nd or a noble gas.", "properties": {"valence offset": {"bar": "missed, with a mean error in a change of 0.92 eV, against a bar of 0.35 and 1.76 for predicting no change", "least_change_taken_as_resolved": "0.95 eV"}, "conduction offset": {"bar": "missed, with a mean error in a change of 0.70 eV, against a bar of 0.35 and 1.42 for predicting no change", "least_change_taken_as_resolved": "0.95 eV"}}}, "known_limit": "Where our DFT code holds a lanthanide's 4f shell in the core, it uses pslibrary's PAW files with an added f projector. That projector was set by agreement with VASP, so a repeat in VASP isn't wholly independent. Our DFT code often warns that a k-mesh, which is shifted off Γ, lacks the crystal's symmetry. For 107 bulk crystals with that warning, the HSE06 gaps were within 0.1 eV of VASP's. Its effect on the slabs is untested.", "warnings": ["The 4f electrons of Ho are held in the core, as for a trivalent atom, by pslibrary's PAW files with an added f projector that was set by agreement with VASP.", "Nothing tests how far the two crystals would react in time, or whether this interface could be grown. Other faces, endings or oxygen contents can give very different values."], "caution": "Some of these results are doubtful; see the notes after them.", "substrate": {"formula": "RbHoS2", "space_group": "R-3m", "lattice_lengths_A": [4.022, 4.022, 22.815], "face": "(0001)", "cells_in_the_ending": 2, "outer_planes_before_relaxing": "Rb, S₂ at 2.3 Å", "on_the_relaxed_bare_face": "each element's outermost atom lies at a depth of 0.0 Å for Rb, 2.0 Å for S and 3.5 Å for Ho", "hse06_gap_eV": 3.16, "r2scan_rvv10_gap_without_spin_orbit_coupling_eV": 2.62, "spin_orbit_coupling_included": true, "bare_ionisation_energy_eV": 2.1, "bare_electron_affinity_eV": -1.06}, "film": {"formula": "BeS", "space_group": "F-43m", "lattice_lengths_A": [4.865, 4.865, 4.865], "face": "(111)B", "cells_in_the_ending": 4, "outer_planes_before_relaxing": "Be, S₄ at 2.1 Å, Be₄ at 2.8 Å", "on_the_relaxed_bare_face": "each element's outermost atom lies at a depth of 0.0 Å for Be and 0.3 Å for S", "note": "The lattice lengths are the unstrained crystal's, and the bare levels the strained film's.", "hse06_gap_eV": 4.08, "r2scan_rvv10_gap_without_spin_orbit_coupling_eV": 3.53, "spin_orbit_coupling_included": false, "bare_ionisation_energy_eV": 7.19, "bare_electron_affinity_eV": 3.11}, "fit": "8 cells of BeS(111)B on 6 of RbHoS₂(0001), with [10-1] along [1-100], in 84.1 Å² and 200 atoms; the film is strained by +1.3% and +1.3% in the plane and −0.4% along its normal", "values": {"valence_offset_eV": -3.54, "conduction_offset_eV": -2.62, "work_of_separation_J_per_m2": 0.26, "shortest_distance_across_A": 3.24, "interface_dipole_eV": 1.56, "alignment": "staggered (type II), with the lower conduction edge in BeS and the higher valence edge in RbHoS₂"}, "standard_errors": {}, "definitions": {"valence_offset_eV": "The film's valence edge less the substrate's.", "conduction_offset_eV": "The film's conduction edge less the substrate's.", "work_of_separation_J_per_m2": "The energy to part the interface into two relaxed slabs, with the film still strained.", "shortest_distance_across_A": "The shortest distance between an atom of the substrate and one of the film.", "interface_dipole_eV": "How far joining raises the film's levels against the substrate's, from where a common vacuum level puts them."}, "search": ["the learned potential PET-MAD, with D3's dispersion, relaxed 32 placings of 2 pairs of endings, and has a work of separation of 0.46 J/m² for this one", "RbHoS₂(0001) is made neutral by a partly filled outer plane, and ends, before relaxing and in 2 cells of its face, in Rb, S₂ at 2.3 Å", "BeS(111)B is made neutral by a partly filled outer plane, and ends, before relaxing and in 4 cells of its face, in Be, S₄ at 2.1 Å, Be₄ at 2.8 Å", "the potential has no spin, and was given Y in place of Ho"], "other_endings": ["in the same DFT with BeS ending in S₃, Be₄ at 0.7 Å, S₄ at 2.8 Å, which ranks 0.34 J/m² behind: valence offset −2.76 eV, conduction offset −1.83 eV, dipole +3.17 eV and work of separation 0.32 J/m², with a bare ionisation energy of 8.02 eV for BeS and S–Rb nearest across (its joined cell's furthest atom, of Be, moved 0.48 Å; less sure, for a field in a slab, next to no gap in the joined cell and states deep in a bare slab's gap)"], "bonding": "shortest distance across 3.24 Å (S–Rb, the film's atom first); contacts within 1.17 times their covalent radii and 0.7 Å of both atoms' shortest: S–Rb 4.8 per nm² at 3.24–3.58 Å", "structure": {"cell_A": [[-6.034, -3.484, 0.0], [6.034, -10.451, 0.0], [0.0, 0.0, 60.48]], "symbols": "Rb S S Ho Ho S S Rb Rb S S Ho Ho S S Rb Rb S S Ho Ho S S Rb Rb S S Ho Ho S S Rb Rb S S Ho Ho S S Rb Rb S S Ho Ho S S Rb Rb S S Ho Ho S S Rb Rb S S Ho Ho S S Rb Rb S S Ho Ho S S Rb Be Be Be S S S S Be Be Be Be S S S S Be Be Be Be S S S S Be Be Be Be S S S S Be Be Be Be S S S S Be Be Be Be S S S S Be Be Be Be S S S S Be Be Be Be S S S S Be Be Be Be S S S S Be Be Be Be S S S S Be Be Be Be S S S S Be Be Be Be S S S S Be Be Be Be S S S S Be Be Be Be S S S S Be Be Be Be S S S S Be Be Be Be S S S S Be", "substrate_atoms": 72, "positions_from_the_learned_potential_A": [[-0.02, -6.98, 7.69], [-2.01, -8.13, 9.77], [-0.01, -4.65, 9.74], [2.02, -5.8, 11.21], [-2.03, -5.82, 11.25], [0.01, -6.96, 12.73], [2.0, -3.49, 12.73], [-0.0, -4.64, 15.04], [-2.01, -8.13, 15.04], [-2.01, -5.81, 17.38], [2.01, -5.81, 17.38], [2.01, -3.48, 18.84], [-0.0, -6.97, 18.84], [-0.0, -4.64, 20.31], [-2.01, -8.13, 20.31], [2.01, -5.81, 22.65], [-2.01, -5.81, 22.65], [-0.03, -6.98, 24.9], [2.01, -3.5, 24.9], [-2.05, -8.15, 26.46], [-0.0, -4.65, 26.42], [1.99, -5.83, 27.9], [-2.04, -5.82, 27.9], [-0.07, -6.99, 30.02], [-2.04, -3.5, 7.69], [-4.02, -4.64, 9.77], [4.01, -11.61, 9.74], [0.01, -2.32, 11.21], [1.99, -12.78, 11.25], [-2.0, -3.47, 12.73], [6.02, -10.46, 12.73], [-2.01, -1.16, 15.04], [-4.02, -4.64, 15.04], [-4.02, -2.32, 17.38], [-0.0, -2.32, 17.38], [0.0, -0.0, 18.84], [-2.01, -3.48, 18.84], [-2.01, -1.16, 20.31], [-4.02, -4.64, 20.31], [-0.0, -2.32, 22.65], [-4.02, -2.32, 22.65], [-2.03, -3.5, 24.89], [0.0, -13.93, 24.88], [-4.06, -4.67, 26.44], [-2.0, -1.16, 26.4], [-0.02, -2.33, 27.85], [-4.03, -2.33, 27.84], [-2.02, -3.48, 30.01], [1.99, -10.46, 7.69], [0.0, -11.61, 9.77], [2.0, -8.13, 9.74], [4.03, -9.28, 11.21], [-0.02, -9.3, 11.25], [2.02, -10.44, 12.73], [4.01, -6.97, 12.73], [2.01, -8.13, 15.04], [-0.0, -11.61, 15.04], [-0.0, -9.29, 17.38], [4.02, -9.29, 17.38], [4.02, -6.97, 18.84], [2.01, -10.45, 18.84], [2.01, -8.13, 20.31], [-0.0, -11.61, 20.31], [4.02, -9.29, 22.65], [-0.0, -9.29, 22.65], [1.99, -10.45, 24.89], [-2.01, -10.44, 24.89], [-0.02, -11.63, 26.43], [2.02, -8.13, 26.41], [4.02, -9.28, 27.86], [-0.0, -9.29, 27.87], [2.04, -10.5, 29.96], [2.36, -6.02, 52.79], [2.37, -9.31, 52.79], [-0.48, -7.67, 52.79], [0.38, -9.46, 52.71], [0.38, -5.88, 52.71], [3.48, -7.67, 52.71], [-2.6, -7.67, 52.69], [0.41, -5.93, 50.61], [0.41, -9.41, 50.61], [-2.6, -7.67, 50.52], [3.43, -7.67, 50.61], [-1.6, -9.41, 49.89], [-1.6, -5.92, 49.89], [1.42, -7.67, 49.88], [1.41, -4.18, 49.89], [4.43, -9.41, 47.79], [-1.6, -9.41, 47.79], [1.41, -11.15, 47.79], [1.41, -7.67, 47.79], [2.42, -5.93, 47.1], [2.42, -9.41, 47.1], [-0.6, -7.67, 47.1], [-0.6, -11.15, 47.1], [2.42, -9.41, 44.99], [2.42, -5.93, 44.99], [-0.6, -11.15, 44.99], [-0.6, -7.67, 44.99], [0.41, -5.93, 44.3], [0.41, -9.41, 44.3], [-2.61, -7.67, 44.3], [3.42, -7.67, 44.3], [0.41, -9.41, 42.19], [0.41, -5.93, 42.19], [3.42, -7.67, 42.19], [-2.61, -7.67, 42.19], [4.43, -9.41, 41.5], [-1.6, -9.41, 41.5], [1.41, -11.15, 41.5], [1.41, -7.67, 41.5], [-1.6, -9.41, 39.39], [-1.6, -5.93, 39.39], [1.41, -7.67, 39.39], [1.41, -4.18, 39.39], [2.42, -9.41, 38.7], [2.42, -5.93, 38.7], [-0.6, -11.15, 38.7], [-0.6, -7.67, 38.7], [2.41, -5.89, 36.65], [2.4, -9.45, 36.65], [-0.59, -7.68, 36.61], [-0.55, -11.15, 36.64], [0.41, -9.4, 35.88], [0.41, -5.92, 35.86], [3.42, -7.67, 36.13], [-2.6, -7.68, 35.9], [0.52, -5.94, 33.79], [0.47, -9.53, 33.78], [-2.61, -7.75, 33.83], [3.45, -7.7, 34.2], [-1.62, -9.51, 33.08], [-1.65, -5.96, 33.03], [1.56, -7.67, 33.04], [1.44, -4.13, 33.01], [3.5, -7.64, 32.19], [-3.67, -2.54, 52.79], [-3.67, -5.83, 52.79], [-0.48, -0.7, 52.79], [0.38, -2.49, 52.71], [0.38, -12.84, 52.71], [-2.55, -4.18, 52.71], [3.43, -11.15, 52.69], [0.41, -12.89, 50.61], [0.41, -2.45, 50.61], [3.43, -11.15, 50.52], [-2.6, -4.19, 50.61], [-1.6, -2.45, 49.89], [4.44, -9.41, 49.89], [-4.62, -4.19, 49.88], [1.41, -11.15, 49.89], [-1.6, -5.93, 47.79], [-1.6, -2.44, 47.79], [1.41, -4.18, 47.79], [-4.62, -4.18, 47.79], [-3.61, -2.44, 47.1], [-3.61, -5.93, 47.1], [-0.6, -0.7, 47.1], [-0.6, -4.18, 47.1], [-3.61, -5.93, 44.99], [-3.61, -2.44, 44.99], [-0.6, -4.18, 44.99], [-0.6, -0.7, 44.99], [0.41, -12.89, 44.3], [0.41, -2.44, 44.3], [3.42, -11.15, 44.3], [-2.61, -4.18, 44.3], [0.41, -2.44, 42.19], [0.41, -12.89, 42.19], [-2.61, -4.18, 42.19], [3.42, -11.15, 42.19], [-1.6, -5.93, 41.5], [-1.6, -2.44, 41.5], [1.41, -4.18, 41.5], [-4.62, -4.18, 41.5], [-1.6, -2.44, 39.39], [4.43, -9.41, 39.39], [-4.62, -4.18, 39.39], [1.41, -11.15, 39.39], [-3.61, -5.93, 38.7], [-3.61, -2.44, 38.7], [-0.6, -4.18, 38.7], [-0.6, -0.7, 38.7], [-3.61, -2.43, 36.61], [-3.62, -5.91, 36.62], [-0.61, -0.7, 36.62], [-0.6, -4.16, 36.62], [0.41, -2.43, 35.93], [0.4, -12.9, 35.87], [-2.6, -4.18, 35.93], [3.43, -11.14, 35.9], [0.35, -12.73, 33.8], [0.3, -2.4, 33.86], [3.37, -11.2, 33.8], [-2.58, -4.05, 33.87], [-1.6, -2.39, 33.08], [4.36, -9.3, 33.06], [-4.57, -4.24, 33.01], [1.42, -11.18, 33.04], [-3.61, -5.91, 32.62]], "relaxed_positions_A": [[-0.02, -6.98, 7.69], [-2.01, -8.13, 9.77], [-0.01, -4.65, 9.74], [2.02, -5.8, 11.21], [-2.03, -5.82, 11.25], [0.01, -6.96, 12.73], [2.0, -3.49, 12.73], [0.0, -4.64, 15.04], [-2.01, -8.13, 15.04], [-2.01, -5.81, 17.38], [2.01, -5.81, 17.38], [2.01, -3.48, 18.84], [0.0, -6.97, 18.84], [0.0, -4.64, 20.31], [-2.01, -8.13, 20.31], [2.01, -5.81, 22.65], [-2.01, -5.81, 22.65], [-0.01, -6.97, 25.0], [2.01, -3.49, 24.98], [-2.04, -8.14, 26.47], [0.01, -4.64, 26.46], [2.01, -5.82, 27.94], [-2.03, -5.81, 27.91], [-0.06, -7.0, 29.97], [-2.04, -3.5, 7.69], [-4.02, -4.64, 9.77], [4.01, -11.61, 9.74], [0.01, -2.32, 11.21], [1.99, -12.78, 11.25], [-2.0, -3.47, 12.73], [6.02, -10.46, 12.73], [-2.01, -1.16, 15.04], [-4.02, -4.64, 15.04], [-4.02, -2.32, 17.38], [0.0, -2.32, 17.38], [0.0, 0.0, 18.84], [-2.01, -3.48, 18.84], [-2.01, -1.16, 20.31], [-4.02, -4.64, 20.31], [0.0, -2.32, 22.65], [-4.02, -2.32, 22.65], [-2.01, -3.49, 24.99], [-0.0, -13.93, 24.98], [-4.05, -4.66, 26.46], [-1.99, -1.16, 26.44], [0.01, -2.32, 27.91], [-4.02, -2.33, 27.87], [-2.0, -3.45, 29.95], [1.99, -10.46, 7.69], [0.0, -11.61, 9.77], [2.0, -8.13, 9.74], [4.03, -9.28, 11.21], [-0.02, -9.3, 11.25], [2.02, -10.44, 12.73], [4.01, -6.97, 12.73], [2.01, -8.13, 15.04], [0.0, -11.61, 15.04], [0.0, -9.29, 17.38], [4.02, -9.29, 17.38], [4.02, -6.97, 18.84], [2.01, -10.45, 18.84], [2.01, -8.13, 20.31], [0.0, -11.61, 20.31], [4.02, -9.29, 22.65], [0.0, -9.29, 22.65], [2.01, -10.45, 24.99], [-2.01, -10.45, 24.98], [-0.02, -11.62, 26.45], [2.02, -8.12, 26.45], [4.03, -9.26, 27.93], [-0.01, -9.3, 27.9], [2.0, -10.51, 29.91], [2.37, -6.02, 52.78], [2.37, -9.31, 52.78], [-0.47, -7.67, 52.78], [0.39, -9.46, 52.7], [0.39, -5.88, 52.7], [3.49, -7.67, 52.7], [-2.6, -7.67, 52.68], [0.42, -5.93, 50.6], [0.42, -9.41, 50.6], [-2.6, -7.67, 50.51], [3.44, -7.67, 50.6], [-1.59, -9.41, 49.88], [-1.59, -5.92, 49.88], [1.42, -7.67, 49.87], [1.42, -4.19, 49.88], [4.44, -9.41, 47.78], [-1.6, -9.41, 47.78], [1.42, -11.15, 47.78], [1.42, -7.67, 47.78], [2.42, -5.93, 47.09], [2.42, -9.41, 47.09], [-0.59, -7.67, 47.09], [-0.59, -11.15, 47.09], [2.43, -9.41, 44.98], [2.43, -5.93, 44.98], [-0.59, -11.15, 44.98], [-0.59, -7.67, 44.98], [0.41, -5.93, 44.29], [0.41, -9.41, 44.29], [-2.6, -7.67, 44.29], [3.43, -7.67, 44.29], [0.41, -9.41, 42.18], [0.41, -5.93, 42.18], [3.43, -7.67, 42.18], [-2.6, -7.67, 42.18], [4.44, -9.41, 41.49], [-1.6, -9.41, 41.49], [1.42, -11.15, 41.49], [1.42, -7.67, 41.49], [-1.6, -9.41, 39.38], [-1.6, -5.93, 39.38], [1.42, -7.67, 39.38], [1.42, -4.18, 39.38], [2.42, -9.41, 38.69], [2.42, -5.93, 38.69], [-0.59, -11.15, 38.69], [-0.59, -7.67, 38.69], [2.41, -5.9, 36.6], [2.41, -9.45, 36.6], [-0.59, -7.68, 36.57], [-0.55, -11.16, 36.6], [0.42, -9.4, 35.85], [0.41, -5.93, 35.82], [3.43, -7.67, 36.06], [-2.6, -7.68, 35.88], [0.52, -5.95, 33.71], [0.47, -9.51, 33.71], [-2.61, -7.76, 33.77], [3.46, -7.69, 34.09], [-1.62, -9.51, 33.03], [-1.65, -5.96, 33.0], [1.56, -7.67, 33.0], [1.43, -4.13, 32.98], [3.51, -7.64, 32.03], [-3.66, -2.54, 52.78], [-3.66, -5.83, 52.78], [-0.47, -0.7, 52.78], [0.39, -2.49, 52.7], [0.39, -12.84, 52.7], [-2.55, -4.18, 52.7], [3.44, -11.15, 52.68], [0.42, -12.89, 50.6], [0.42, -2.45, 50.6], [3.44, -11.15, 50.51], [-2.6, -4.19, 50.6], [-1.59, -2.45, 49.88], [4.44, -9.41, 49.88], [-4.61, -4.19, 49.87], [1.42, -11.15, 49.88], [-1.6, -5.93, 47.78], [-1.6, -2.44, 47.78], [1.42, -4.18, 47.78], [-4.61, -4.18, 47.78], [-3.61, -2.44, 47.09], [-3.61, -5.93, 47.09], [-0.59, -0.7, 47.09], [-0.59, -4.18, 47.09], [-3.61, -5.93, 44.98], [-3.61, -2.44, 44.98], [-0.59, -4.18, 44.98], [-0.59, -0.7, 44.98], [0.41, -12.89, 44.29], [0.41, -2.44, 44.29], [3.43, -11.15, 44.29], [-2.6, -4.18, 44.29], [0.41, -2.44, 42.18], [0.41, -12.89, 42.18], [-2.6, -4.18, 42.18], [3.43, -11.15, 42.18], [-1.6, -5.93, 41.49], [-1.6, -2.44, 41.49], [1.42, -4.18, 41.49], [-4.61, -4.18, 41.49], [-1.6, -2.44, 39.38], [4.44, -9.41, 39.38], [-4.61, -4.18, 39.38], [1.42, -11.15, 39.38], [-3.61, -5.93, 38.69], [-3.61, -2.44, 38.69], [-0.59, -4.18, 38.69], [-0.59, -0.7, 38.69], [-3.61, -2.43, 36.57], [-3.61, -5.93, 36.58], [-0.61, -0.7, 36.58], [-0.59, -4.18, 36.58], [0.42, -2.44, 35.92], [0.41, -12.9, 35.85], [-2.6, -4.19, 35.92], [3.43, -11.14, 35.89], [0.36, -12.76, 33.72], [0.31, -2.41, 33.83], [3.37, -11.18, 33.74], [-2.57, -4.07, 33.83], [-1.6, -2.4, 33.08], [4.37, -9.3, 33.01], [-4.57, -4.24, 33.01], [1.43, -11.17, 33.03], [-3.63, -5.91, 32.48]], "largest_force_eV_per_A": 0.067}, "notes_on_the_results": {"warnings": ["RbHoS₂'s bare levels, and so the dipole, are those of its partly filled plane, and may be far from a real surface's. So may the line-up, where the crystals hardly bond.", "BeS's bare levels, and so the dipole, are those of its partly filled plane, and may be far from a real surface's. So may the line-up, where the crystals hardly bond.", "The joined cell has rearranged, moving an atom of Be in BeS by 2.5 Å, and another search could end elsewhere.", "Alone, the slab of BeS has rearranged, moving an atom of Be by 2.7 Å, much as in the joined cell. Its bare levels are that slab's, and the work is measured against it."]}, "run_times": ["structure search with the learned potential PET-MAD and D3 (200 atoms): 583 s on 16 vCPUs (AMD EPYC).", "r²SCAN+rVV10 potentials and edges of a bulk crystal in our DFT code, 2 runs (2 to 4 atoms): 4 to 5 s each on 16 vCPUs (AMD EPYC).", "HSE06 band edges of a bulk crystal in our DFT code (4 atoms): 28 s on 16 vCPUs (Intel Xeon).", "HSE06 band edges of a bulk crystal in our DFT code (2 atoms): 6 s on 16 vCPUs (AMD EPYC).", "r²SCAN+rVV10 relaxation of a slab in our DFT code, 5 runs (72 to 200 atoms): 57 to 689 s each on 16 vCPUs (AMD EPYC).", "r²SCAN+rVV10 single point of a slab in our DFT code, 5 runs (72 to 200 atoms): 35 to 804 s each on 16 vCPUs (AMD EPYC, Intel Xeon)."]}